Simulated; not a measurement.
{"series": "Sb clusters on Al(111)", "what_changes": "the number of atoms", "about": "These values are gathered from the members' own records, and the series may have further members that aren't given here. A pair of members is compared in the methods that have both. The methods disagree on it if two put it in opposite orders, each by more than any stated margin, and it's otherwise too close to tell if one is within that margin. Signs are counted likewise. A percentage is null where the mean size is within the margin. Agreement between methods doesn't show that they're right.", "quantities": [{"quantity": "binding of the last atom, against a lone adatom, in eV", "methods_and_checks": ["Slab DFT in our DFT code, on the lowest flat and heaped clusters that a search with learned potentials and DFT found. Each semilocal method relaxed those, and any hybrid's or VASP's values are single points. A positive binding is a gain. One that breaks or much stretches a bond of the slab counts as reacted, and is used only where no other was found, or where most clusters react. A cluster is heaped if an atom sits on top of others, or stands over 1.2 Å above one and clearly further from the slab, so an upright one counts. Any other is called flat, and can be tilted, puckered or even three-dimensional. Either may be a saddle. This method missed our own marks against measurements. In r²SCAN+rVV10, dimers' binding on metals had a median error of 47% (0.09 eV; always guessing the measured median gives 34%), too strong in 6 of 14, with the right sign in 10 of 11 changes over 0.1 eV. Lone atoms' binding, nearly all on metals, had a median error of 26% (0.53 eV; always guessing the measured median gives 15%), too strong in 21 of 26, with the right sign in 48 of 62 changes over 0.1 eV. Whether the flat cluster of six is the lower gave the observed wetting in 50 of 59 pairs, and wrongly said 'wets' in 9 and 'does not wet' in 0, while guessing that metals alone are wetted gets 50. No nitride, silica or passivated face was among these. The search can miss a form's lowest cluster, and the slab, its mesh or a sheet's cell can be too small. A search of twice the effort from another seed, on 25 random pairs whose surface mostly stays intact, ended over 0.1 eV lower for 8 of 129 structures and as much higher for 1 (by at most 1.2 eV, or 11% of that one's binding against free atoms). It found 6 forms that the first hadn't, and missed 3. With a denser mesh (and a metal one layer thicker) or a wider sheet, the binding per atom of 12 clusters of four against free atoms moved by at most 0.09 eV (2%). Heaped less flat moved by at most 0.11 eV (10% of its mean size), but for one case whose new search missed the lowest heap, by 2.0 eV."], "members": [{"member": "2 atoms", "r²SCAN+rVV10": -0.32, "RPBE": -0.35, "PBEsol": -0.25}, {"member": "3 atoms", "r²SCAN+rVV10": -0.2, "RPBE": -0.19, "PBEsol": -0.11}, {"member": "4 atoms", "r²SCAN+rVV10": -0.35, "RPBE": -0.36, "PBEsol": -0.29}, {"member": "5 atoms", "r²SCAN+rVV10": -0.16, "RPBE": -0.31, "PBEsol": -0.13}, {"member": "6 atoms", "r²SCAN+rVV10": -0.21, "RPBE": -0.26, "PBEsol": -0.18}], "agreement": {"margin": 0.05, "all methods": {"on_each_member's_sign": {"agree": 5, "disagree": 0}, "on_each_pair's_order": {"agree": 4, "disagree": 0, "too_close_to_tell": 6}}, "RPBE against r²SCAN+rVV10": {"on_each_member's_sign": {"agree": 5, "disagree": 0}, "on_each_pair's_order": {"agree": 4, "disagree": 0, "too_close_to_tell": 6}, "mean_difference": -0.046, "mean_absolute_difference_as_percent_of_the_mean_size": 20.2, "mean_absolute_difference_in_changes_between_members_as_percent_of_their_mean_size": 72.0}, "PBEsol against r²SCAN+rVV10": {"on_each_member's_sign": {"agree": 5, "disagree": 0}, "on_each_pair's_order": {"agree": 6, "disagree": 0, "too_close_to_tell": 4}, "mean_difference": 0.056, "mean_absolute_difference_as_percent_of_the_mean_size": 22.6, "mean_absolute_difference_in_changes_between_members_as_percent_of_their_mean_size": 32.0}}}, {"quantity": "heaped less flat, for the whole cluster (positive if flat is lower), in eV", "methods_and_checks": ["Slab DFT in our DFT code, on the lowest flat and heaped clusters that a search with learned potentials and DFT found. Each semilocal method relaxed those, and any hybrid's or VASP's values are single points. A positive binding is a gain. One that breaks or much stretches a bond of the slab counts as reacted, and is used only where no other was found, or where most clusters react. A cluster is heaped if an atom sits on top of others, or stands over 1.2 Å above one and clearly further from the slab, so an upright one counts. Any other is called flat, and can be tilted, puckered or even three-dimensional. Either may be a saddle. This method missed our own marks against measurements. In r²SCAN+rVV10, dimers' binding on metals had a median error of 47% (0.09 eV; always guessing the measured median gives 34%), too strong in 6 of 14, with the right sign in 10 of 11 changes over 0.1 eV. Lone atoms' binding, nearly all on metals, had a median error of 26% (0.53 eV; always guessing the measured median gives 15%), too strong in 21 of 26, with the right sign in 48 of 62 changes over 0.1 eV. Whether the flat cluster of six is the lower gave the observed wetting in 50 of 59 pairs, and wrongly said 'wets' in 9 and 'does not wet' in 0, while guessing that metals alone are wetted gets 50. No nitride, silica or passivated face was among these. The search can miss a form's lowest cluster, and the slab, its mesh or a sheet's cell can be too small. A search of twice the effort from another seed, on 25 random pairs whose surface mostly stays intact, ended over 0.1 eV lower for 8 of 129 structures and as much higher for 1 (by at most 1.2 eV, or 11% of that one's binding against free atoms). It found 6 forms that the first hadn't, and missed 3. With a denser mesh (and a metal one layer thicker) or a wider sheet, the binding per atom of 12 clusters of four against free atoms moved by at most 0.09 eV (2%). Heaped less flat moved by at most 0.11 eV (10% of its mean size), but for one case whose new search missed the lowest heap, by 2.0 eV."], "members": [{"member": "4 atoms", "r²SCAN+rVV10": 0.58, "RPBE": 0.57, "PBEsol": 0.63}, {"member": "5 atoms", "r²SCAN+rVV10": 0.39, "RPBE": 0.3}, {"member": "6 atoms", "r²SCAN+rVV10": 0.5, "RPBE": 0.47, "PBEsol": 0.57}], "agreement": {"margin": 0.05, "all methods": {"on_each_member's_sign": {"agree": 3, "disagree": 0}, "on_each_pair's_order": {"agree": 3, "disagree": 0}}, "RPBE against r²SCAN+rVV10": {"on_each_member's_sign": {"agree": 3, "disagree": 0}, "on_each_pair's_order": {"agree": 3, "disagree": 0}, "mean_difference": -0.0433, "mean_absolute_difference_as_percent_of_the_mean_size": 8.8, "mean_absolute_difference_in_changes_between_members_as_percent_of_their_mean_size": 42.1}, "PBEsol against r²SCAN+rVV10": {"on_each_member's_sign": {"agree": 2, "disagree": 0}, "on_each_pair's_order": {"agree": 1, "disagree": 0}, "mean_difference": 0.06, "mean_absolute_difference_as_percent_of_the_mean_size": 11.1, "mean_absolute_difference_in_changes_between_members_as_percent_of_their_mean_size": 25.0}}}]}